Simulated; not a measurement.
{"formula": "Ba8As5At", "space_group": "I-4", "property": "orbital make-up of the electronic states", "method": {"name": "r²SCAN+rVV10, with Löwdin's projections of the states", "program": "our DFT code", "known_error": "In our tests on 61 crystals, our DFT code and VASP agreed within 0.05 eV on a centre and 1 point on a share nine times in ten, but another choice of orbitals often changes a share by 10 to 60% of itself, and typically moves a centre by 0.1 eV, or by 0.3 for an early metal's d and 0.7 for a metal's p."}, "notes": ["Our DFT code projects the states on free atoms' orbitals, made orthogonal by Löwdin's method, and our own script averages over energy, so counts and shares are approximate.", "A shell's centre is the mean energy of the middle 80% of its filled states, over all its element's atoms, and its marks are the means around their 10% and 90% points. Its count includes its share of the bonds, so a formally empty shell has one too.", "Energies are from the valence-band top, and states are counted down to −17 eV. A shell may have gaps between its marks, so its centre is a mean and needn't be a level. Weight in a distant band can pull a mark far out, and the centre too.", "The shares of the highest filled and the lowest empty state are means over any states that are degenerate with them. Those within 0.3 eV can differ, since a flatter band nearby can outweigh that state.", "The rest of the states lies in shells that aren't named, such as most elements' outer s, or in no orbital, as between the atoms. Most metals' empty p shells aren't projected on, so their neighbours' counts and shares take in part of that weight.", "The empty d shell of Ba is projected on for the shares, and not for the counts.", "The d shell of Ba is wide enough to take in part of the neighbours' states, so its weight in the filled states can be too high.", "These states are calculated without spin–orbit coupling, which would split At 6p and Ba 5p.", "The remaining notes are on the crystal's structure and ground state.", "Nearly all the compounds of At from which the hull is built are copies of like elements' compounds, so a missing competing phase is likelier than usual.", "Spin–orbit coupling, left out unless a result names it, is strong in At. In our r²SCAN tests it raised four astatides' formation energies by 0.2 eV per At atom, lowered KAtF₄'s by as much, and narrowed the astatides' gaps by up to 0.9 eV.", "The gap in r²SCAN+rVV10 is typically 20 to 30% too narrow, by our tests."], "structure": {"cell": {"a": 10.084, "c": 9.992}, "sites": [["Ba", "8g", 0.0661, 0.3081, 0.9324], ["Ba", "8g", 0.0817, 0.161, 0.3106], ["As", "2a", 0, 0, 0], ["As", "8g", 0.1337, 0.245, 0.6227], ["At", "2c", 0, 0.5, 0.25]], "relaxed_in": "r²SCAN+rVV10", "starting_structure": "a guess, made by putting other elements into another crystal's structure, with its cell estimated from like compounds, by learned potentials and a fit to DFT's volumes"}, "values": {"filled_shells": {"Ba 5p": {"electrons_per_atom": 6.0, "centre_eV": -13.23, "lower_mark_eV": -13.7, "upper_mark_eV": -12.8}, "As 4s": {"electrons_per_atom": 1.8, "centre_eV": -8.75, "lower_mark_eV": -9.6, "upper_mark_eV": -8.6}, "As 4p": {"electrons_per_atom": 5.0, "centre_eV": -0.8, "lower_mark_eV": -1.5, "upper_mark_eV": -0.3}, "At 6p": {"electrons_per_atom": 5.7, "centre_eV": -4.06, "lower_mark_eV": null, "upper_mark_eV": -3.8}}, "shares_within_0.3_eV_of_the_valence_band_top_percent": {"As 4p": 75, "Ba 5d": 20, "At 6p": 1, "the rest": 5}, "shares_within_0.3_eV_of_the_conduction_band_bottom_percent": {"Ba 5d": 91, "As 4p": 3, "As 4s": 1, "the rest": 5}, "shares_of_the_highest_filled_state_percent": {"As 4p": 83, "Ba 5d": 10, "At 6p": 2, "the rest": 5}, "shares_of_the_lowest_empty_state_percent": {"Ba 5d": 96, "As 4s": 1, "the rest": 3}}, "ground_state": {"method": "r²SCAN+rVV10", "program": "our DFT code", "energy_above_hull_meV_per_atom": 0, "magnetic_order": "none"}, "notes_on_the_results": {"notes": ["Part of At 6p lies far down, among the s bands, which pull its lower mark down to −4.1 eV, so that isn't given as a value.", "The highest energy at which Ba 5p holds most of the states is −12.85 eV, and the next band begins 3.70 eV above that."]}, "run_times": {"this_property": ["Our DFT code, r²SCAN+rVV10 single point with density of states, 2 runs (14 atoms, 4×4×4 k-mesh, 8×8×8 k-mesh for the density of states): 1.9 to 2.0 min each on 16 vCPUs (Intel Xeon).", "Of these, the runs added for the analysis of the shells (methods run: r²SCAN+rVV10) used 30 vCPU-minutes.", "Of these, the runs added for the analysis of the band edges (methods run: r²SCAN+rVV10) used 32 vCPU-minutes.", "A calculation may also rest on runs that weren't added for it."]}}